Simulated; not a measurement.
{"material": "amorphous Si₁₅Se₆₉.₇S₁₅.₃", "family": "chalcogenide glasses", "design": {"Ge": 0, "As": 0, "Sb": 0, "Si": 15, "Ga": 0, "chalcogens": {"Se": 82, "S": 18}}, "nominal_atomic_percent": {"Si": 15, "Se": 69.7, "S": 15.3}, "method": "One small cell of this glass, which a learned potential quenched from the melt. r²SCAN-D3 in the DFT code relaxed the atoms without spin, in a cell whose volume the potential had set, and HSE06 was run on the result. A gap lies between a cell's highest filled and lowest empty levels at Γ. The gap without tail states leaves about four orbitals per hundred atoms out of each band. The formation energy is from the elements' crystals, with no correction. The quench is many orders of magnitude faster than any real melt's, and the glass has no hydrogen or pores, so a deposited film may be denser or lighter. This composition may crystallise or unmix when it is really melted. In tests r²SCAN-D3 lowered the potential's resting cells by 20 to 75 meV/atom, so the potential's structures are approximate.", "check_against_measurements": "None of these values has been checked against measurements.", "atoms_in_the_cell": {"S": 12, "Se": 55, "Si": 12}, "shows_crystalline_order": false, "formation_energy_ev_per_atom": -0.161, "r2scan_gap_ev": 1.377, "r2scan_gap_without_tail_states_ev": 1.867, "hse06_gap_ev": 2.025, "hse06_gap_without_tail_states_ev": 2.527, "relaxation": {"converged": true, "steps": 42, "energy_change_ev": -4.969, "largest_force_left_ev_per_angstrom": 0.056}, "structure_from_the_learned_potential": {"cubic_cell_side_angstrom": 13.627, "positions_angstrom": {"S": [[11.367, 7.836, 8.682], [13.269, 9.564, 6.673], [9.534, 2.762, 9.907], [0.311, 2.112, 6.614], [9.723, 8.96, 5.83], [9.206, 0.276, 6.351], [9.297, 11.479, 2.05], [0.364, 4.116, 3.815], [5.981, 3.262, 13.313], [3.323, 1.93, 8.385], [8.259, 1.984, 6.914], [5.197, 2.71, 8.062]], "Se": [[4.546, 11.343, 4.806], [2.865, 7.381, 13.505], [6.71, 0.031, 3.471], [8.418, 11.17, 10.235], [11.131, 9.344, 13.205], [0.275, 1.955, 0.813], [3.495, 1.582, 4.87], [10.873, 0.088, 11.518], [3.568, 0.734, 0.274], [4.671, 5.117, 5.639], [4.518, 9.061, 13.33], [8.4, 5.485, 5.544], [8.26, 1.174, 2.119], [7.813, 3.385, 2.726], [9.457, 7.378, 2.544], [8.03, 5.561, 10.692], [6.066, 8.331, 9.358], [6.136, 2.024, 11.461], [1.152, 7.846, 9.603], [3.305, 4.1, 1.895], [11.006, 11.328, 3.469], [4.274, 12.365, 10.807], [11.965, 6.474, 5.251], [10.476, 3.281, 13.512], [7.56, 11.432, 3.414], [13.617, 5.464, 0.51], [7.283, 8.25, 2.873], [5.395, 8.744, 7.14], [6.938, 10.698, 12.021], [11.685, 1.315, 3.89], [0.805, 10.98, 13.21], [4.256, 6.845, 4.129], [13.434, 8.844, 13.231], [12.494, 12.995, 2.76], [2.536, 4.922, 6.617], [4.253, 10.351, 1.662], [6.926, 12.638, 13.388], [12.675, 11.025, 9.926], [10.384, 7.188, 12.734], [2.408, 10.35, 4.781], [2.705, 3.916, 11.871], [2.048, 13.192, 10.617], [6.237, 5.994, 9.224], [9.514, 3.814, 4.3], [10.82, 13.585, 7.823], [8.221, 7.584, 11.877], [12.97, 3.247, 11.049], [7.589, 13.287, 9.658], [6.097, 1.569, 6.392], [5.133, 11.076, 7.088], [2.595, 9.681, 10.032], [5.903, 6.384, 2.505], [2.403, 9.311, 2.668], [1.662, 0.638, 3.661], [3.859, 5.987, 11.869]], "Si": [[1.03, 3.866, 1.786], [10.917, 2.364, 11.47], [0.119, 2.093, 4.488], [12.736, 3.537, 13.295], [3.884, 2.986, 13.615], [9.655, 0.634, 9.686], [9.83, 7.091, 4.781], [5.177, 0.145, 12.392], [2.374, 2.633, 6.588], [11.578, 8.258, 6.601], [1.078, 11.142, 10.937], [13.082, 9.105, 8.765]]}}, "structure_relaxed_by_dft": {"cubic_cell_side_angstrom": 13.627, "positions_angstrom": {"S": [[11.668, 8.719, 8.755], [13.038, 10.093, 6.17], [9.426, 2.493, 9.564], [0.44, 2.127, 6.513], [9.584, 8.9, 5.892], [8.46, 12.431, 6.881], [9.39, 11.064, 1.849], [0.119, 4.033, 3.701], [6.086, 3.558, 0.229], [3.486, 1.383, 7.91], [8.322, 0.795, 6.218], [5.369, 2.164, 7.706]], "Se": [[5.505, 10.847, 5.494], [2.209, 7.655, 13.059], [6.846, 13.53, 2.726], [7.979, 11.133, 10.589], [10.487, 9.748, 12.378], [0.179, 2.101, 0.52], [3.394, 1.904, 4.308], [10.719, 0.122, 11.623], [3.699, 1.032, 0.61], [5.114, 4.817, 5.816], [3.463, 9.463, 0.121], [8.449, 5.393, 6.088], [8.603, 1.394, 2.118], [8.266, 3.433, 3.086], [9.878, 6.828, 2.867], [8.462, 6.258, 10.333], [4.894, 7.028, 9.277], [6.679, 2.042, 12.302], [1.514, 8.894, 9.165], [3.039, 4.435, 1.861], [11.384, 11.212, 2.787], [4.211, 13.479, 10.734], [12.049, 6.552, 5.773], [10.253, 3.464, 13.213], [7.963, 11.583, 3.461], [13.285, 5.543, 0.471], [7.775, 7.834, 2.524], [5.671, 7.724, 7.166], [6.12, 10.499, 11.811], [11.617, 1.066, 4.119], [0.264, 11.2, 12.719], [4.799, 6.593, 4.21], [12.74, 9.367, 11.798], [12.168, 13.327, 2.227], [2.888, 4.759, 6.607], [4.086, 9.087, 2.389], [6.226, 11.989, 0.038], [13.306, 12.144, 9.04], [10.258, 7.476, 13.16], [3.303, 11.541, 5.028], [3.093, 4.093, 11.798], [1.949, 0.363, 11.202], [6.432, 5.313, 9.839], [9.674, 3.663, 5.052], [10.25, 12.648, 8.149], [8.118, 6.937, 12.635], [12.764, 3.345, 10.815], [7.201, 13.332, 9.974], [6.245, 1.183, 5.798], [5.975, 10.052, 7.625], [2.917, 10.674, 9.895], [6.127, 6.162, 2.347], [2.412, 9.656, 3.927], [1.589, 0.563, 3.517], [3.992, 6.219, 12.218]], "Si": [[0.811, 3.949, 1.679], [10.733, 2.392, 11.253], [0.065, 1.996, 4.399], [12.523, 3.675, 13.068], [3.968, 3.267, 0.142], [9.38, 0.36, 9.814], [9.888, 6.91, 5.138], [5.252, 0.27, 12.769], [2.535, 2.53, 6.338], [11.57, 8.604, 6.628], [1.179, 11.9, 10.74], [13.325, 9.999, 8.305]]}}, "run_times": ["a learned potential's quench at 0.5 K/ps in LAMMPS, 4 melts to a run, 4 runs (399 to 400 atoms): 7,948 to 8,104 s each on 4 vCPUs (AMD EPYC).", "a learned potential's quench of 6 small cells in LAMMPS (79 atoms): 237 s on 4 vCPUs (AMD EPYC).", "r²SCAN-D3 relaxation, 6 runs (79 to 82 atoms): 292 to 588 s each on 16 vCPUs (AMD EPYC).", "r²SCAN-D3 single point, 6 runs (79 to 82 atoms): 9 to 22 s each on 16 vCPUs (AMD EPYC, Intel Xeon).", "HSE06 single point, 6 runs (79 to 82 atoms): 22 to 46 s each on 16 vCPUs (AMD EPYC)."]}